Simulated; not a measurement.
{"film": "amorphous In–Ga oxide (In:Ga = 3:1)", "defect": "one F in place of an O", "series": "F atoms in place of O in amorphous In–Ga oxide (In:Ga = 3:1), from site to site", "method": "Plane-wave PAW DFT in our DFT code, at the one k-point (¼, ¼, ¼) and at the film's own fixed lattice. r²SCAN found the structures, with the middle of a smooth cutoff at 330 eV in the searches and then at 540 eV. HSE06, DD-PBE0 and HISS are single points at those structures, at 510 eV. DD-PBE0 has 1/ε∞ = 0.255 of exact exchange, by the film's calculated ε∞, and HISS is a double range-separated hybrid. An even number of electrons was relaxed without spin, and then tested for a lower magnetic state in r²SCAN, but not in the hybrids. \"HSE06, relaxed\" is no single point, but has each structure converged again in HSE06. At each charge DFT relaxed starting structures about the site. Where a first round of those gave a form of the wanted sort, with an even number of electrons, a learned potential proposed more. The lowest form of that sort was taken, which needn't be the lowest in the cell. Where hops were searched, it then settled, step by step, into any lower minimum that it reaches with its charge kept, either over less than 0.2 eV or, if that minimum is no hop away, by a way no higher than its lowest hop. The film wasn't annealed about it. At +1 it's the ion F⁻ at the chosen O's site, or within 2.5 Å of it. At −1, r²SCAN searched for a form that traps two further electrons on metals, of which one lies within 4.2 Å of that site or of the ion. Where there is none, or the level (+1/−1) lies over the conduction edge, it's a shallow donor as far as this search shows, and any such trap is at most metastable. Its starts had the ion at or beside its site, so that form and level are for an ion that has had no time to diffuse away. Parting into a neutral vacancy and a distant ion is often lower, and is estimated apart, where both were calculated. That adds the vacancy's formation energy to that of the added ion that is its cell's lowest in r²SCAN, with no interaction or barrier. Charge 0 wasn't searched, since all three traps of one electron that we tested gave it to the band in a larger cell. A hop moves the defect by over 1.5 Å, or changes which anions are bonded to each other. It keeps its charge all the way, and in r²SCAN has a barrier back of at least 0.15 eV. Ways on which the charge leaves for a band weren't aimed at, and don't count. A move of under 2.5 Å counts only if the ion both loses a metal and gains one. Changing places with an O was hardly searched. A hop may only cross the void that it's in, and leaving that can take several times as much, so the lowest doesn't show how mobile it is. Its hops were aimed at places between the film's atoms. Most leave its own site vacant, though an O may move in. Those by way of a second vacancy, which may be far lower, weren't searched. A hop's barrier is r²SCAN's highest saddle over the start, with no zero-point energy or correction for images. Where it has several, those within 0.1 eV of that one were tested too, and some lower ones, as where its prefactor is large. Its rate adds the waiting time over any of them that lengthens the wait by a quarter or more in some method. An untested one may still be the slowest. A rate is along that one way, and counts no time in any minimum but the start. A hop's end may fall further. A single hop may be undone, so these aren't the activation energies of diffusion. Climbing-image nudged elastic bands (NEBs) ran towards the likeliest neighbouring minima. A saddle was sought at each hump, and any that converged was relaxed down both sides, until saddles, or NEBs with no hump, joined the two ends, or a few rounds had run. The lowest hops found are given, with each sort of end in turn. Rates are from harmonic transition-state theory with quantum modes and no thermal expansion, times Skodje and Truhlar's tunnelling factor for a parabolic barrier. A prefactor is one saddle's rate divided by exp(−barrier/kT), so it includes the zero-point energy, which the barrier leaves out. Every method's rate has r²SCAN's prefactor, in which any other mode within 15 cm⁻¹ of zero counts as 15. The modes are the whole cell's, at the lower cutoff. Structures and charges are r²SCAN's. A way that was still unjoined after a few rounds of NEBs was dropped, unless those put it under every joined hop, in which case more were run. In, Ga and Zn count as bonded to O, F or N within 2.65, 2.35 and 2.5 Å, and to Cl within 0.35 more. Two anions are bonded within 2.1 Å, or 2.3 with Cl. A metal's count of O leaves out an added O₂. Its bond to O is broken or made if it passes that length by 0.15 Å on both sides.", "film's_making": "The film is modelled by 8 cubic, periodic and stoichiometric cells of 180 atoms, with no surface and no hydrogen of their own. A learned potential cooled each from a melt, at 10 K/ps from 1,900 to 700 K, at no pressure. r²SCAN relaxed the cells to zero pressure, though a cube keeps a shear stress of about 1 GPa, and aged them: it put a vacancy (neutral, and +2) or a proton at each O, or a hydride beside each metal atom, relaxed, undid that and relaxed again, and kept any form that was over 0.04 eV lower with no O–O or metal–metal bond. A wider search can still find lower ones. A sputtered or ALD film isn't made so, and its structure may differ.", "known_errors": "At 14 sites of seven such defects in two compositions, r²SCAN's search was repeated with about twice the starts and paths. Two, of F and Cl in an O's place, found lower starts and hadn't ended. Of the others' 14 lowest barriers, eight stayed within 0.05 eV, and six fell, by 3 to 23%, so a lower hop is often missed. Converged again in cells four times as large, in r²SCAN at the lower cutoff, 13 barriers moved by 0.06 eV (root mean square; 4% of their mean), and one of them by about 20%. Another, which moves 26 atoms, didn't converge there. At the same structures, 94 r²SCAN barriers, none of them O₂'s, differed in VASP by 0.05 eV (root mean square; 4% of their mean), and the oxide ion's by 9%. Against the RPA at the same structures, 131 barriers of F, Cl, N₂ and the oxide ion differed by 8% in r²SCAN, 4% in HSE06, 5% in DD-PBE0 and 14% in HISS (root mean squares, over their mean of 1.3 eV). These defects' prefactors weren't tested, and nor was the harmonic approximation.", "lab_check": "We know of no measured barrier or rate that is surely this defect's, so these values are unchecked.", "cell": {"atoms": "In54 Ga18 O108", "side_Å": 13.26, "film's_density_g/cm³": 6.51}, "site": "cell 4, site 170 (In3), an O that was chosen at random, apart from its cell's others", "charges": [{"charge": "+1", "start": {"it_is": "a fluoride ion", "its_anions": [{"atom": "F", "its_metals_(and_how_many_O_each_has)": "In at 2.19 Å (6 O), In at 2.21 Å (4 O), In at 2.21 Å (5 O)", "Bader_charge_e": -0.79}]}, "search": "18 relaxations at neighbouring places, 21 NEBs and 22 saddles, some of which may be the same", "hops": [{"hop": "F moves to another place", "its_move_Å": 2.12, "its_metals": {"kept": "In", "lost": "In2", "gained": "In2"}, "from_its_site_at_the_start_and_the_end_Å": [0.1, 2.1], "an_O_ends_within_1_Å_of_where_it_was": false, "saddles_on_the_way": 2, "film's_change": {"furthest_move": "F by 2.12 Å", "move_over_0.5_Å": "1 F, 7 O, 1 In and 1 Ga", "bonds_broken": "5 In–O and 1 Ga–O", "bonds_made": "3 In–O and 1 Ga–O"}, "saddle": {"its_unstable_mode_moves_most": "F", "its_anions": [{"atom": "F", "its_metals_(and_how_many_O_each_has)": "In at 2.07 Å (4 O), In at 2.25 Å (4 O)", "Bader_charge_e": -0.81}], "atoms_within_3.5_Å_of_the_moving_F_xyz": "F 0.00 0.00 0.00; In -1.09 1.60 0.74; In 1.88 -1.23 -0.10; O -1.20 -2.11 -0.95; O 2.47 0.60 -0.82; O 0.39 2.63 -0.44; O -2.20 0.03 1.58; O 0.89 -2.30 1.31; In -0.64 -1.27 2.53; In 1.20 1.66 -2.15; In -0.64 -1.22 -2.71; O 1.22 -2.16 -1.94; In -2.90 -1.69 0.04", "imaginary_wavenumber_cm⁻¹": 104}, "end": {"it_is": "a fluoride ion", "its_anions": [{"atom": "F", "its_metals_(and_how_many_O_each_has)": "In at 2.16 Å (4 O), In at 2.28 Å (5 O), In at 2.41 Å (5 O)", "Bader_charge_e": -0.81}]}, "end_over_the_start_eV": {"r²SCAN": 1.66, "HSE06": 1.47, "DD-PBE0": 1.47, "HISS": 1.39, "HSE06, relaxed": 1.47}, "barrier_eV": {"r²SCAN": 1.88, "HSE06": 1.69, "DD-PBE0": 1.7, "HISS": 1.64, "HSE06, relaxed": 1.69}, "barrier's_range_across_methods": {"eV": 0.25, "percent_of_their_mean": 14}, "zero-point_change_eV": 0.06, "rates": {"100 °C": {"prefactor_THz": 0.72, "log10_of_the_rate_per_second": {"r²SCAN": -13.6, "HSE06": -11.0, "DD-PBE0": -11.1, "HISS": -10.2, "HSE06, relaxed": -10.9}, "range_in_decades": 3.3}, "250 °C": {"prefactor_THz": 0.98, "log10_of_the_rate_per_second": {"r²SCAN": -6.2, "HSE06": -4.3, "DD-PBE0": -4.4, "HISS": -3.8, "HSE06, relaxed": -4.3}, "range_in_decades": 2.4}, "400 °C": {"prefactor_THz": 1.1, "log10_of_the_rate_per_second": {"r²SCAN": -2.1, "HSE06": -0.6, "DD-PBE0": -0.7, "HISS": -0.2, "HSE06, relaxed": -0.6}, "range_in_decades": 1.8}}}], "barriers_of_the_other_hops_that_were_found,_in_r²SCAN_at_the_lower_cutoff_eV": [2.12, 2.55, 2.76, 3.3]}], "note_on_the_runs": "A run of rough relaxations has up to four, with the time of all and the steps of the longest.", "run_times": ["rough r²SCAN relaxations of a search, in our DFT code, 5 runs (180 atoms): 444 to 1,001 s each on 4 vCPUs (AMD EPYC, AMD EPYC 9755).", "rough r²SCAN bands, with their saddles and descents, in our DFT code, 21 runs (180 atoms): 425 to 3,224 s each on 4 vCPUs (AMD EPYC, AMD EPYC 9755, Intel Xeon).", "r²SCAN saddle search and single point, in our DFT code (180 atoms): 358 s on 8 vCPUs (AMD EPYC 9755).", "single points in HSE06, DD-PBE0, HISS, with the search for lower states, in our DFT code, 2 runs (180 atoms): 41 to 43 s each on one H100.", "HSE06 saddle search and single point, in our DFT code (180 atoms): 32 s on one H100.", "r²SCAN relaxation and single point, in our DFT code (180 atoms): 302 s on 8 vCPUs (AMD EPYC 9755).", "HSE06 relaxation and single point, in our DFT code (180 atoms): 23 s on one H100.", "the whole cell's rough r²SCAN force constants, by finite differences, in our DFT code, 2 runs (180 atoms): 230 to 231 s each on one H100."]}